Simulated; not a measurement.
{"series": "Single impacts of Ar at 50 eV on bare faces of the class: group IV, along the normal, aimed at a point 0.1 Å from the highest atom of the first element in the host's formula", "what_changes": "the material or face, and with it the cell", "about": "These values are gathered from the members' own records, and the series may have further members that aren't given here. A pair of members is compared in the methods that have both. The methods disagree on it if two put it in opposite orders, each by more than any stated margin, and it's otherwise too close to tell if one is within that margin. Signs are counted likewise. A percentage is null where the mean size is within the margin. Agreement between methods doesn't show that they're right.", "quantities": [{"quantity": "the share of its energy that the projectile takes away, in %", "methods_and_checks": ["Each value is from one trajectory of a neutral atom into a slab at rest, by Born–Oppenheimer dynamics in VASP in the functional that is named. It hasn't been checked against measurements. The periodic cells are small, which can change what leaves and the damage. Such cells were tested against much larger ones with Ar, on a learned potential. Where either cell lost an atom off its top, both lost as many in about 70%. The counts of broken bonds differed by 28% of their mean. Bonds are judged by distance."], "members": [{"member": "bare Ge(100), with buckled dimers (p(2×2))", "note": "In r²SCAN: The Ar is reflected, and keeps 4.33 eV (8.7% of its energy). Knocked out through the back: Ge and Ge. The impact reaches the slab's back, so the slab wasn't relaxed. Its own record lists a doubt.", "r²SCAN": 8.7}, {"member": "bare Si(100), with buckled dimers (p(2×2))", "note": "In r²SCAN: The Ar is reflected, and keeps 1.15 eV (2.3% of its energy). Nothing else leaves within 529 fs. Once relaxed, atoms of the slab that have moved by over 1 Å: 4 Si (the deepest began 5.5 Å beneath the host's top), of which 2 took a like atom's place. The furthest move is 4.53 Å. Bonds between its remaining atoms that are broken: 11 Si–Si. New ones: 17 Si–Si (2.32 to 2.76 Å). Its own record lists a doubt.", "r²SCAN": 2.3}, {"member": "bare Si(111), with adatoms and rest atoms (2×2)", "note": "In r²SCAN: The Ar is reflected, and keeps 1.15 eV (2.3% of its energy). Knocked out through the back: Si. The impact reaches the slab's back, so the slab wasn't relaxed. Its own record lists a doubt.", "r²SCAN": 2.3}, {"member": "bare Si₀.₅Ge₀.₅(100), with buckled dimers (p(2×2))", "note": "In r²SCAN: The Ar is reflected, and keeps 0.98 eV (2.0% of its energy). Knocked out through the back: Si. The impact reaches the slab's back, so the slab wasn't relaxed. Its own record lists a doubt.", "r²SCAN": 2.0}]}, {"quantity": "the projectile's greatest depth beneath the host's highest atom, in Å", "methods_and_checks": ["Each value is from one trajectory of a neutral atom into a slab at rest, by Born–Oppenheimer dynamics in VASP in the functional that is named. It hasn't been checked against measurements."], "members": [{"member": "bare Ge(100), with buckled dimers (p(2×2))", "note": "Its own record lists a doubt.", "r²SCAN": -1.11}, {"member": "bare Si(100), with buckled dimers (p(2×2))", "note": "Its own record lists a doubt.", "r²SCAN": 0.54}, {"member": "bare Si(111), with adatoms and rest atoms (2×2)", "note": "Its own record lists a doubt.", "r²SCAN": -0.64}, {"member": "bare Si₀.₅Ge₀.₅(100), with buckled dimers (p(2×2))", "note": "Its own record lists a doubt.", "r²SCAN": 0.35}]}, {"quantity": "the greatest kinetic energy of any of the slab's atoms, in eV", "methods_and_checks": ["Each value is from one trajectory of a neutral atom into a slab at rest, by Born–Oppenheimer dynamics in VASP in the functional that is named. It hasn't been checked against measurements."], "members": [{"member": "bare Ge(100), with buckled dimers (p(2×2))", "note": "Its own record lists a doubt.", "r²SCAN": 42.53}, {"member": "bare Si(100), with buckled dimers (p(2×2))", "note": "Its own record lists a doubt.", "r²SCAN": 42.29}, {"member": "bare Si(111), with adatoms and rest atoms (2×2)", "note": "Its own record lists a doubt.", "r²SCAN": 38.93}, {"member": "bare Si₀.₅Ge₀.₅(100), with buckled dimers (p(2×2))", "note": "Its own record lists a doubt.", "r²SCAN": 40.64}]}, {"quantity": "the potential energy at the step with the greatest force on the projectile, in eV", "methods_and_checks": ["Single points in VASP on structures from one r²SCAN trajectory for each member, counted from the slab at rest and the projectile far away. All the methods share those structures, and what an impact leaves is partly chance, so their agreement doesn't make a jump between members a trend. No such energy has been checked against a measurement."], "members": [{"member": "bare Ge(100), with buckled dimers (p(2×2))", "note": "Its own record lists a doubt.", "r²SCAN": 31.29, "r²SCAN+rVV10": 31.13, "PBEsol": 30.34, "RPBE": 31.76}, {"member": "bare Si(100), with buckled dimers (p(2×2))", "note": "Its own record lists a doubt.", "r²SCAN": 20.04, "r²SCAN+rVV10": 19.91, "PBEsol": 19.45, "RPBE": 20.61}, {"member": "bare Si(111), with adatoms and rest atoms (2×2)", "note": "Its own record lists a doubt.", "r²SCAN": 21.65, "r²SCAN+rVV10": 21.55, "PBEsol": 21.31, "RPBE": 22.34}, {"member": "bare Si₀.₅Ge₀.₅(100), with buckled dimers (p(2×2))", "note": "Its own record lists a doubt.", "r²SCAN": 23.42, "r²SCAN+rVV10": 23.28, "PBEsol": 22.77, "RPBE": 24.05}], "agreement": {"margin": 0.2, "all methods": {"on_each_member's_sign": {"agree": 4, "disagree": 0}, "on_each_pair's_order": {"agree": 6, "disagree": 0}}, "r²SCAN+rVV10 against r²SCAN": {"on_each_member's_sign": {"agree": 4, "disagree": 0}, "on_each_pair's_order": {"agree": 6, "disagree": 0}, "mean_difference": -0.132, "mean_absolute_difference_as_percent_of_the_mean_size": 0.5, "mean_absolute_difference_in_changes_between_members_as_percent_of_their_mean_size": 0.5}, "PBEsol against r²SCAN": {"on_each_member's_sign": {"agree": 4, "disagree": 0}, "on_each_pair's_order": {"agree": 6, "disagree": 0}, "mean_difference": -0.633, "mean_absolute_difference_as_percent_of_the_mean_size": 2.6, "mean_absolute_difference_in_changes_between_members_as_percent_of_their_mean_size": 5.3}, "RPBE against r²SCAN": {"on_each_member's_sign": {"agree": 4, "disagree": 0}, "on_each_pair's_order": {"agree": 6, "disagree": 0}, "mean_difference": 0.59, "mean_absolute_difference_as_percent_of_the_mean_size": 2.4, "mean_absolute_difference_in_changes_between_members_as_percent_of_their_mean_size": 2.0}}}]}